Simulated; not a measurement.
{"formula": "PdPt7Si2", "space_group": "I4/mmm", "property": "plasma frequency and Fermi velocity", "method": {"name": "r²SCAN", "program": "The DFT code and BoltzTraP2 26.3.1", "known_error": "In our tests on 28 metals, its plasma frequencies missed the measured ones by 13% in the median and were mostly too high, most of all in the magnets Fe and FeSn, at 1.7 and 2.6 times the measured."}, "notes": ["BoltzTraP2 interpolated the bands from 6521 irreducible k-points. The sums over the Fermi surface are at 300 K, without spin–orbit coupling. The plasma frequency is Drude's, unscreened. All electrons are taken to have one mean free path λ, which isn't calculated. Correlations that make electrons heavier are left out."], "structure": {"cell": {"a": 3.943, "c": 19.759}, "sites": [["Pd", "2a", 0, 0, 0], ["Pt", "2b", 0, 0, 0.5], ["Pt", "4d", 0, 0.5, 0.25], ["Pt", "8g", 0, 0.5, 0.1045], ["Si", "4e", 0, 0, 0.3249]], "relaxed_in": "r²SCAN", "starting_structure": "a guess, made by putting other elements into another crystal's structure, and relaxing or resizing it with learned potentials"}, "values": {"plasma_frequency_eV": 4.98, "rms_fermi_velocity_1e5_m_per_s": 5.44, "resistivity_times_mean_free_path_1e-16_ohm_m2": 12.1, "lowest_plasma_frequency_eV": 3.67, "highest_plasma_frequency_eV": 5.52, "resistivity_times_mean_free_path_along_best_axis_1e-16_ohm_m2": 10.1, "resistivity_times_mean_free_path_along_worst_axis_1e-16_ohm_m2": 20.4}, "ground_state": {"method": "r²SCAN", "program": "dft", "energy_above_hull_meV_per_atom": 0, "magnetic_order": "none"}, "notes_on_the_results": {"notes": ["The plasma frequency is 5.52 eV in the ab plane and 3.67 along c, with a root mean square of 4.98. On their own k-mesh, these sums have 0.49 states per eV and atom at the Fermi level.", "The resistivity times λ is 10.1 × 10⁻¹⁶ Ω m² in the ab plane and 20.4 along c, with a harmonic mean of 12.1."]}, "run_times": {"this_property": ["r²SCAN single point with band energies (10 atoms, 288 k-points, bands at 65 k-points): 17 s on 4 vCPUs (AMD EPYC).", "r²SCAN single point with band energies, 18 runs (10 atoms, 288 k-points): from 11 s (bands at 157 k-points) to 53 s (bands at 918 k-points) on 16 vCPUs, summing to 6.3 min.", "BoltzTraP2, band interpolation and Boltzmann transport, 5 runs (10 atoms, 10 bands): from 8 s (65 irreducible k-points) to 40 s (2,299 irreducible k-points) on 4 vCPUs (Intel Xeon), summing to 89 s.", "BoltzTraP2, band interpolation and Boltzmann transport (10 atoms, 10 bands, 6,521 irreducible k-points): 3.0 min on 32 vCPUs (AMD EPYC).", "Together these used 3.4 vCPU-hours."]}}